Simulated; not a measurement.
{"formula": "Y3S4", "space_group": "I4/mmm", "property": "Bader charges", "method": {"name": "r²SCAN, with Bader's analysis of the density", "program": "our DFT code", "known_error": "In our tests on over 100 crystals, our DFT code's and VASP's mean charges of an element differed by 0.01 e in the median, and by about 0.3 e at most, in perchlorates, where our DFT code's match a calculation with all the electrons."}, "notes": ["Sites are numbered by element in the order of the structure's list, and are given only where an element's atoms differ by 0.05 e or more.", "A Bader charge is not an oxidation state: in a salt it's usually smaller, and in an alloy it also counts how the atoms share the space.", "Our own script averages the atoms' charges, and gives any maximum of the density on a bond between two like atoms of a non-metal or metalloid to those atoms.", "Electrons between the atoms, as in an electride, count as an atom's unless the density has a maximum there."], "caution": "The crystal's structure or ground state is in some doubt; see the notes after the results.", "values": {"mean_charges_e": {"Y": 1.93, "S": -1.44}, "charges_of_unlike_sites_e": {"S1": -1.39, "S2": -1.49}, "mean_basin_volumes_Å3": {"Y": 14.7, "S": 30.4}}, "structure": {"cell": {"a": 5.504, "c": 10.952}, "sites": [["Y", "2a", 0, 0, 0], ["Y", "4d", 0, 0.5, 0.25], ["S", "4c", 0, 0.5, 0], ["S", "4e", 0, 0, 0.249]], "relaxed_in": "r²SCAN", "starting_structure": "a guess, made by putting other elements into another crystal's structure, and relaxing or resizing it with learned potentials"}, "ground_state": {"method": "r²SCAN", "program": "our DFT code", "energy_above_hull_meV_per_atom": 37, "magnetic_order": "none"}, "notes_on_the_results": {"notes": ["The remaining notes are on the crystal's structure and ground state.", "Another structure of this formula, one built by analogy with a form of Y₃Se₂S₂, in space group C2/m, lies 37 meV per atom below the crystal."]}, "run_times": {"this_property": ["Our DFT code, r²SCAN single point with Bader charges (7 atoms, 600 k-points): 13 s on 4 vCPUs (Intel Xeon)."]}}